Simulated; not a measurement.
{"material": "P2₁ HfZrO₄(001) [ferroelectric hafnia (100)] on P2₁/m Zn₃Mo₂O₉(10-2)", "family": "junctions of semiconductors and insulators", "design": {"substrate": "Zn3Mo2O9", "film": "HfZrO4 P2_1", "fit": 1}, "method": "One abrupt interface between two stoichiometric slabs in vacuum, at 0 K, with the film strained to the substrate. Indices are on the axes of each space group's standard setting. Each crystal was relaxed beforehand in r²SCAN+rVV10 in VASP. The learned potential PET-MAD ranked its faces and endings, and with D3 chose the arrangement, and but for magnetic metals and some other magnets set the film's thinning and inner displacements and each slab's far face, which DFT holds as they are. r²SCAN+rVV10 in our DFT code (PAW, 480 eV, dipole correction) relaxed up to 6 Å on each side of the interface, and the same atoms of each slab alone, for up to three pairs of endings. The values are those of the pair with the highest work of separation less the cost of its two cuts, which is the potential's less what the bare slabs gain in DFT. Band edges are those of the unstrained bulk crystals in HSE06, plus any spin–orbit shift from r²SCAN in VASP, lined up by the atoms' potentials in each slab's middle, and followed to the interface along any field there.", "check_against_measurements": {"summary": "The valence offsets were compared with published measurements on 103 pairs, whatever face was measured, and the conduction offsets on 40, many of them derived from measured gaps. They were 0.91 and 0.93 eV off (root mean square). Half of the valence offsets were within 0.38 eV, but 19 missed by over 1 eV, and the worst by 3.9 eV. Sorted afterwards, those with a face that is said to be made neutral by a partly filled plane, or with a warning of a field, did no better than predicting no change, and those with a gap of over 6 eV were about 1.2 eV off. The work and the dipole are unchecked. About a fifth of the library was added after this comparison: most of its magnets, ordered alloys and semimetals, every crystal of over 24 atoms, and those with Pr, Nd or a noble gas.", "properties": {"valence offset": {"bar": "missed, with a mean error in a change of 0.92 eV, against a bar of 0.35 and 1.76 for predicting no change", "least_change_taken_as_resolved": "0.95 eV"}, "conduction offset": {"bar": "missed, with a mean error in a change of 0.70 eV, against a bar of 0.35 and 1.42 for predicting no change", "least_change_taken_as_resolved": "0.95 eV"}}}, "warnings": ["Under this face, HfZrO₄'s ordered cell has planes with unlike shares of Hf and Zr, where a random alloy's are alike. So its bare levels and the values belong to this ordering and ending, and needn't be the alloy's.", "Only those faces of Zn₃Mo₂O₉ that have small cells were tried, so it may have one of lower energy.", "HfZrO₄ is a small ordered cell, which stands for a crystal whose mixed atoms are usually disordered. Its gap and band edges may differ from a random one's by a few tenths of an eV.", "Nothing tests how far the two crystals would react in time, or whether this interface could be grown. Other faces, endings or oxygen contents can give very different values."], "caution": "Some of these results are doubtful; see the notes after them.", "substrate": {"formula": "Zn3Mo2O9", "space_group": "P2_1/m", "lattice_lengths_A": [7.721, 7.091, 8.348], "face": "(10-2)", "cells_in_the_ending": 1, "outer_planes_before_relaxing": "O₃, Zn at 0.4 Å, MoO at 1.1 Å, MoO₅ at 1.7 Å (the cut goes through a plane of ZnO₆, and leaves it partly filled, with O₃)", "on_the_relaxed_bare_face": "each element's outermost atom lies at a depth of 0.0 Å for O, 0.4 Å for Zn and 0.8 Å for Mo", "hse06_gap_eV": 4.4, "r2scan_rvv10_gap_without_spin_orbit_coupling_eV": 3.17, "spin_orbit_coupling_included": true, "bare_ionisation_energy_eV": 7.97, "bare_electron_affinity_eV": 3.56}, "film": {"formula": "HfZrO4", "space_group": "P2_1", "lattice_lengths_A": [5.039, 5.06, 5.247], "face": "(001)", "cells_in_the_ending": 1, "outer_planes_before_relaxing": "O, O at 0.5 Å, Zr at 1.1 Å, Zr at 1.4 Å (the cut goes through a plane of O₂, and leaves it partly filled, with O)", "on_the_relaxed_bare_face": "each element's outermost atom lies at a depth of 0.0 Å for O, 0.8 Å for Zr and 3.5 Å for Hf", "note": "The lattice lengths are the unstrained crystal's, and the bare levels the strained film's.", "hse06_gap_eV": 5.72, "r2scan_rvv10_gap_without_spin_orbit_coupling_eV": 4.6, "spin_orbit_coupling_included": true, "bare_ionisation_energy_eV": 8.1, "bare_electron_affinity_eV": 2.38}, "fit": "4 cells of HfZrO₄(001) on 1 of Zn₃Mo₂O₉(10-2), with [110] along [010], in 97.7 Å² and 332 atoms; the film is strained by −0.7% and −3.5% in the plane and +1.8% along its normal", "values": {"valence_offset_eV": -0.34, "conduction_offset_eV": 0.98, "work_of_separation_J_per_m2": 1.34, "shortest_distance_across_A": 1.91, "interface_dipole_eV": -0.2, "alignment": "straddling (type I), with the lower conduction edge in Zn₃Mo₂O₉ and the higher valence edge in Zn₃Mo₂O₉"}, "standard_errors": {}, "definitions": {"valence_offset_eV": "The film's valence edge less the substrate's.", "conduction_offset_eV": "The film's conduction edge less the substrate's.", "work_of_separation_J_per_m2": "The energy to part the interface into two relaxed slabs, with the film still strained.", "shortest_distance_across_A": "The shortest distance between an atom of the substrate and one of the film.", "interface_dipole_eV": "How far joining raises the film's levels against the substrate's, from where a common vacuum level puts them."}, "search": ["the learned potential PET-MAD, with D3's dispersion, relaxed 32 placings of 2 pairs of endings, and has a work of separation of 1.30 J/m² for this one", "Zn₃Mo₂O₉ ends, before relaxing and in one cell of its face, in O₃, Zn at 0.4 Å, MoO at 1.1 Å, MoO₅ at 1.7 Å (the cut goes through a plane of ZnO₆, and leaves it partly filled, with O₃)", "HfZrO₄ ends, before relaxing and in one cell of its face, in O, O at 0.5 Å, Zr at 1.1 Å, Zr at 1.4 Å (the cut goes through a plane of O₂, and leaves it partly filled, with O)", "HfZrO₄'s indices are on its ordered cell's axes, and its (001) is the (100) face of its parent ferroelectric hafnia", "HfZrO₄ is chiral, and the search may have laid it in either hand"], "other_endings": ["in the same DFT with HfZrO₄ ending in O, O at 0.5 Å, Hf at 1.0 Å, Hf at 1.4 Å (the cut goes through a plane of O₂, and leaves it partly filled, with O), which ranks 0.28 J/m² behind: valence offset −0.42 eV, conduction offset +0.90 eV, dipole +0.47 eV and work of separation 0.76 J/m², with a bare ionisation energy of 8.86 eV for HfZrO₄ and O–Zn nearest across (its joined cell's furthest atom, of O, moved 1.04 Å)"], "bonding": "shortest distance across 1.91 Å (O–Zn, the film's atom first); contacts within 1.17 times their covalent radii and 0.7 Å of both atoms' shortest: O–Zn 2.0 per nm² at 1.91–2.13 Å, O–Mo 2.0 per nm² at 2.09–2.16 Å, Zr–O 7.2 per nm² at 2.13–2.53 Å", "structure": {"cell_A": [[7.091, 0.0, 0.0], [0.0, 13.782, 0.0], [0.0, 0.0, 56.0]], "symbols": "O O O Zn Mo O Mo O O O O O Zn Zn Zn Zn O O O O O Mo O Mo Zn O O O O O O Zn Mo O Mo O O O O O Zn Zn Zn Zn O O O O O Mo O Mo Zn O O O O O O Zn Mo O Mo O O O O O Zn Zn Zn Zn O O O O O Mo O Mo Zn O O O O O O Zn Mo O Mo O O O O O Zn Zn Zn Zn O O O O O Mo O Mo Zn O O O O O O Zn Mo O Mo O O O O O Zn Zn Zn Zn O O O O O Mo O Mo Zn O O O O O Hf Hf O O O O Zr Zr O O O O Hf Hf O O O O Zr Zr O O O O Hf Hf O O O O Zr Zr O O O O Hf Hf O O O O Zr Zr O O O O Hf Hf O O O O Zr Zr O O O O Hf Hf O O O O Zr Zr O O O O Hf Hf O O O O Zr Zr O O O O Hf Hf O O O O Zr Zr O O O O Hf Hf O O O O Zr Zr O O O O Hf Hf O O O O Zr Zr O O O O Hf Hf O O O O Zr Zr O O O O Hf Hf O O O O Zr Zr O O O O Hf Hf O O O O Zr Zr O O O O Hf Hf O O O O Zr Zr O O O O Hf Hf O O O O Zr Zr O O O O Hf Hf O O O O Zr Zr O O", "substrate_atoms": 140, "positions_from_the_learned_potential_A": [[1.78, 5.53, 6.97], [0.22, 9.21, 7.01], [3.32, 9.2, 7.02], [5.31, 9.26, 7.45], [1.77, 9.64, 7.81], [1.77, 11.38, 8.02], [1.77, 4.7, 8.43], [5.31, 10.93, 8.4], [5.32, 7.66, 8.54], [1.77, 0.93, 8.65], [0.22, 3.72, 8.54], [3.33, 3.72, 8.55], [5.32, 3.9, 9.0], [3.45, 1.57, 9.13], [0.09, 1.56, 9.13], [1.77, 12.88, 9.23], [6.75, 13.19, 9.45], [3.89, 13.2, 9.45], [5.32, 2.02, 9.46], [1.77, 8.94, 9.43], [1.77, 5.91, 9.7], [5.32, 12.17, 9.65], [5.32, 5.36, 10.22], [5.32, 7.13, 10.21], [1.77, 7.54, 10.77], [1.77, 11.95, 11.0], [6.75, 7.73, 11.06], [3.89, 7.73, 11.05], [0.32, 1.89, 11.21], [3.23, 1.89, 11.21], [5.31, 11.39, 11.23], [5.32, 2.0, 11.44], [1.77, 2.42, 12.09], [1.77, 4.17, 12.14], [1.77, 11.23, 12.59], [5.32, 3.55, 12.62], [5.32, 0.52, 12.67], [1.77, 7.42, 12.74], [0.34, 10.19, 12.81], [3.2, 10.19, 12.81], [5.32, 10.49, 12.95], [3.55, 8.04, 13.19], [0.0, 8.04, 13.19], [1.77, 5.6, 13.44], [6.75, 5.89, 13.58], [3.89, 5.89, 13.58], [5.32, 8.66, 13.64], [1.77, 1.79, 13.71], [1.77, 12.53, 13.77], [5.32, 4.86, 13.8], [5.32, 11.92, 14.27], [5.32, 13.68, 14.32], [1.77, 0.28, 14.95], [1.77, 4.67, 15.14], [6.75, 0.47, 15.21], [3.89, 0.47, 15.21], [0.34, 8.34, 15.34], [3.21, 8.34, 15.34], [5.32, 4.14, 15.4], [5.32, 8.53, 15.59], [1.77, 8.91, 16.22], [1.77, 10.67, 16.27], [1.77, 3.95, 16.75], [5.32, 10.06, 16.77], [5.32, 7.02, 16.83], [1.77, 0.15, 16.9], [0.34, 2.92, 16.97], [3.2, 2.92, 16.97], [5.32, 3.21, 17.11], [3.55, 0.77, 17.35], [0.0, 0.77, 17.35], [1.77, 12.11, 17.59], [6.75, 12.4, 17.73], [3.89, 12.4, 17.73], [5.32, 1.39, 17.8], [1.77, 8.29, 17.87], [1.77, 5.26, 17.93], [5.32, 11.36, 17.95], [5.32, 4.65, 18.43], [5.32, 6.41, 18.48], [1.77, 6.79, 19.11], [1.77, 11.18, 19.3], [6.75, 6.98, 19.36], [3.89, 6.98, 19.36], [0.34, 1.06, 19.49], [3.21, 1.06, 19.49], [5.32, 10.64, 19.56], [5.32, 1.26, 19.74], [1.77, 1.63, 20.38], [1.77, 3.4, 20.43], [1.77, 10.46, 20.9], [5.32, 2.79, 20.93], [5.32, 13.53, 20.99], [1.77, 6.66, 21.06], [0.34, 9.43, 21.12], [3.2, 9.43, 21.12], [5.32, 9.72, 21.26], [3.55, 7.27, 21.51], [0.0, 7.27, 21.51], [1.77, 4.83, 21.75], [6.75, 5.12, 21.89], [3.89, 5.12, 21.89], [5.32, 7.89, 21.96], [1.77, 1.02, 22.03], [1.77, 11.76, 22.08], [5.32, 4.08, 22.09], [5.34, 11.16, 22.57], [5.31, 12.92, 22.65], [1.75, 13.28, 23.36], [1.72, 3.61, 23.25], [6.74, 13.49, 23.54], [3.86, 13.42, 23.55], [0.31, 7.71, 23.69], [3.19, 8.06, 23.44], [5.27, 3.27, 23.63], [5.29, 7.9, 23.9], [1.76, 8.48, 24.39], [1.6, 10.22, 24.67], [1.65, 3.13, 24.93], [5.54, 9.41, 25.15], [4.92, 6.67, 25.38], [1.74, 13.22, 25.39], [0.21, 2.12, 25.27], [3.1, 2.2, 25.38], [5.22, 2.39, 25.38], [3.34, 0.22, 25.99], [7.02, 0.15, 25.94], [1.76, 11.42, 26.18], [6.54, 11.86, 25.98], [3.88, 10.89, 26.85], [5.12, 0.71, 26.38], [2.14, 7.78, 25.92], [1.59, 4.64, 25.79], [5.59, 10.48, 26.51], [5.24, 4.17, 26.14], [5.25, 5.76, 26.85], [1.81, 6.21, 26.94], [7.0, 6.19, 27.22], [3.43, 5.58, 27.76], [6.52, 9.67, 27.84], [3.52, 5.78, 49.03], [3.65, 9.4, 48.84], [1.75, 9.29, 48.14], [5.4, 9.26, 47.88], [2.21, 7.66, 47.2], [1.85, 10.86, 46.93], [0.06, 9.15, 46.41], [4.11, 9.39, 46.04], [3.58, 7.49, 45.43], [3.49, 11.04, 45.1], [1.9, 8.17, 44.56], [5.18, 7.67, 44.07], [3.39, 5.96, 43.79], [3.69, 9.92, 43.27], [1.68, 9.32, 42.78], [5.38, 9.2, 42.42], [2.46, 7.69, 41.9], [1.92, 10.81, 41.35], [0.14, 9.09, 41.19], [4.27, 9.41, 40.62], [3.6, 7.47, 40.09], [3.46, 11.03, 39.74], [1.92, 8.21, 39.24], [5.16, 7.67, 38.66], [3.38, 5.95, 38.49], [3.7, 9.91, 37.93], [1.69, 9.32, 37.44], [5.38, 9.2, 37.08], [2.46, 7.69, 36.56], [1.92, 10.81, 36.01], [0.14, 9.09, 35.86], [4.27, 9.41, 35.28], [3.6, 7.47, 34.76], [3.46, 11.02, 34.41], [1.92, 8.21, 33.9], [5.16, 7.67, 33.33], [3.4, 5.95, 33.15], [3.69, 9.91, 32.56], [1.67, 9.36, 32.08], [5.38, 9.24, 31.71], [2.43, 7.72, 31.21], [1.83, 10.87, 30.69], [0.14, 9.13, 30.39], [4.14, 9.51, 29.76], [3.52, 7.51, 29.39], [3.44, 11.29, 29.1], [1.8, 7.81, 28.45], [5.1, 7.43, 28.09], [3.52, 12.67, 49.03], [3.65, 2.51, 48.84], [1.75, 2.4, 48.14], [5.4, 2.37, 47.88], [2.21, 0.77, 47.2], [1.85, 3.97, 46.93], [0.06, 2.26, 46.41], [4.11, 2.5, 46.04], [3.58, 0.6, 45.43], [3.49, 4.15, 45.1], [1.9, 1.28, 44.56], [5.18, 0.78, 44.07], [3.39, 12.85, 43.79], [3.69, 3.02, 43.27], [1.68, 2.43, 42.78], [5.38, 2.31, 42.42], [2.46, 0.8, 41.9], [1.92, 3.92, 41.35], [0.14, 2.2, 41.19], [4.27, 2.52, 40.62], [3.6, 0.58, 40.09], [3.46, 4.13, 39.74], [1.92, 1.32, 39.24], [5.16, 0.78, 38.66], [3.38, 12.84, 38.49], [3.7, 3.02, 37.93], [1.69, 2.43, 37.44], [5.38, 2.3, 37.08], [2.46, 0.8, 36.56], [1.92, 3.92, 36.01], [0.14, 2.2, 35.86], [4.27, 2.51, 35.28], [3.6, 0.57, 34.76], [3.46, 4.13, 34.41], [1.92, 1.32, 33.9], [5.16, 0.78, 33.33], [3.36, 12.88, 33.21], [3.73, 2.98, 32.54], [1.69, 2.43, 32.15], [5.41, 2.2, 31.68], [2.4, 0.86, 31.12], [1.98, 3.99, 30.8], [0.24, 2.18, 30.51], [4.46, 2.29, 29.55], [5.19, 0.42, 28.67], [3.55, 4.03, 29.22], [3.17, 0.01, 28.19], [7.08, 0.81, 27.96], [7.07, 2.33, 49.03], [0.1, 5.95, 48.84], [5.3, 5.84, 48.14], [1.86, 5.82, 47.88], [5.76, 4.21, 47.2], [5.39, 7.42, 46.93], [3.6, 5.71, 46.41], [0.57, 5.95, 46.04], [0.03, 4.04, 45.43], [7.03, 7.59, 45.1], [5.45, 4.73, 44.56], [1.63, 4.23, 44.07], [6.94, 2.52, 43.79], [0.15, 6.47, 43.27], [5.23, 5.88, 42.78], [1.84, 5.75, 42.42], [6.01, 4.25, 41.9], [5.46, 7.37, 41.35], [3.69, 5.64, 41.19], [0.72, 5.96, 40.62], [0.05, 4.02, 40.09], [7.0, 7.58, 39.74], [5.46, 4.77, 39.24], [1.61, 4.23, 38.66], [6.93, 2.51, 38.49], [0.15, 6.47, 37.93], [5.23, 5.87, 37.44], [1.84, 5.75, 37.08], [6.01, 4.24, 36.56], [5.46, 7.37, 36.01], [3.69, 5.64, 35.86], [0.72, 5.96, 35.28], [0.05, 4.02, 34.76], [7.0, 7.58, 34.41], [5.46, 4.77, 33.9], [1.63, 4.23, 33.37], [6.9, 2.51, 33.14], [0.14, 6.44, 32.59], [5.24, 5.87, 32.09], [1.85, 5.79, 31.78], [5.93, 4.18, 31.2], [5.42, 7.44, 30.71], [3.7, 5.67, 30.49], [0.64, 5.92, 29.94], [0.13, 3.98, 29.5], [6.94, 7.6, 29.05], [5.54, 4.54, 28.6], [1.81, 3.08, 28.46], [7.07, 9.22, 49.03], [0.1, 12.84, 48.84], [5.3, 12.73, 48.14], [1.86, 12.71, 47.88], [5.76, 11.1, 47.2], [5.39, 0.52, 46.93], [3.6, 12.6, 46.41], [0.57, 12.84, 46.04], [0.03, 10.94, 45.43], [7.03, 0.7, 45.1], [5.45, 11.62, 44.56], [1.63, 11.12, 44.07], [6.94, 9.41, 43.79], [0.15, 13.36, 43.27], [5.23, 12.77, 42.78], [1.84, 12.64, 42.42], [6.01, 11.14, 41.9], [5.46, 0.48, 41.35], [3.69, 12.54, 41.19], [0.72, 12.85, 40.62], [0.05, 10.91, 40.09], [7.0, 0.69, 39.74], [5.46, 11.66, 39.24], [1.61, 11.12, 38.66], [6.93, 9.4, 38.49], [0.15, 13.36, 37.93], [5.23, 12.77, 37.44], [1.84, 12.64, 37.08], [6.01, 11.14, 36.56], [5.46, 0.48, 36.01], [3.69, 12.54, 35.86], [0.72, 12.85, 35.28], [0.05, 10.91, 34.76], [7.0, 0.69, 34.41], [5.46, 11.66, 33.9], [1.62, 11.1, 33.34], [6.92, 9.39, 33.11], [0.17, 13.35, 32.63], [5.21, 12.76, 32.12], [1.86, 12.69, 31.75], [6.04, 11.15, 31.21], [5.52, 0.41, 30.71], [3.71, 12.42, 30.7], [0.84, 12.99, 29.92], [0.09, 11.1, 29.42], [1.6, 0.96, 29.14], [5.44, 12.09, 28.62], [1.66, 11.18, 28.07]], "relaxed_positions_A": [[1.78, 5.53, 6.97], [0.22, 9.21, 7.01], [3.32, 9.2, 7.02], [5.31, 9.26, 7.45], [1.77, 9.64, 7.81], [1.77, 11.38, 8.02], [1.77, 4.7, 8.43], [5.31, 10.93, 8.4], [5.32, 7.66, 8.54], [1.77, 0.93, 8.65], [0.22, 3.72, 8.54], [3.33, 3.72, 8.55], [5.32, 3.9, 9.0], [3.45, 1.57, 9.13], [0.09, 1.56, 9.13], [1.77, 12.88, 9.23], [6.75, 13.19, 9.45], [3.89, 13.2, 9.45], [5.32, 2.02, 9.46], [1.77, 8.94, 9.43], [1.77, 5.91, 9.7], [5.32, 12.17, 9.65], [5.32, 5.36, 10.22], [5.32, 7.13, 10.21], [1.77, 7.54, 10.77], [1.77, 11.95, 11.0], [6.75, 7.73, 11.06], [3.89, 7.73, 11.05], [0.32, 1.89, 11.21], [3.23, 1.89, 11.21], [5.31, 11.39, 11.23], [5.32, 2.0, 11.44], [1.77, 2.42, 12.09], [1.77, 4.17, 12.14], [1.77, 11.23, 12.59], [5.32, 3.55, 12.62], [5.32, 0.52, 12.67], [1.77, 7.42, 12.74], [0.34, 10.19, 12.81], [3.2, 10.19, 12.81], [5.32, 10.49, 12.95], [3.55, 8.04, 13.19], [0.0, 8.04, 13.19], [1.77, 5.6, 13.44], [6.75, 5.89, 13.58], [3.89, 5.89, 13.58], [5.32, 8.66, 13.64], [1.77, 1.79, 13.71], [1.77, 12.53, 13.77], [5.32, 4.86, 13.8], [5.32, 11.92, 14.27], [5.32, 13.68, 14.32], [1.77, 0.28, 14.95], [1.77, 4.67, 15.14], [6.75, 0.47, 15.21], [3.89, 0.47, 15.21], [0.34, 8.34, 15.34], [3.21, 8.34, 15.34], [5.32, 4.14, 15.4], [5.32, 8.53, 15.59], [1.77, 8.91, 16.22], [1.77, 10.67, 16.27], [1.77, 3.95, 16.75], [5.32, 10.06, 16.77], [5.32, 7.02, 16.83], [1.77, 0.15, 16.9], [0.34, 2.92, 16.97], [3.2, 2.92, 16.97], [5.32, 3.21, 17.11], [3.55, 0.77, 17.35], [0.0, 0.77, 17.35], [1.77, 12.11, 17.59], [6.75, 12.4, 17.73], [3.89, 12.4, 17.73], [5.32, 1.39, 17.8], [1.77, 8.29, 17.87], [1.77, 5.26, 17.93], [5.32, 11.36, 17.95], [5.32, 4.65, 18.43], [5.32, 6.41, 18.48], [1.77, 6.79, 19.11], [1.77, 11.18, 19.3], [6.75, 6.98, 19.36], [3.89, 6.98, 19.36], [0.34, 1.06, 19.49], [3.21, 1.06, 19.49], [5.32, 10.64, 19.56], [5.32, 1.26, 19.74], [1.77, 1.63, 20.38], [1.77, 3.4, 20.43], [1.77, 10.46, 20.9], [5.32, 2.79, 20.93], [5.32, 13.53, 20.99], [1.77, 6.66, 21.06], [0.34, 9.43, 21.12], [3.2, 9.43, 21.12], [5.32, 9.72, 21.26], [3.55, 7.27, 21.51], [0.0, 7.27, 21.51], [1.77, 4.83, 21.75], [6.75, 5.12, 21.89], [3.89, 5.12, 21.89], [5.32, 7.89, 21.96], [1.77, 1.02, 22.03], [1.77, 11.76, 22.09], [5.32, 4.08, 22.09], [5.34, 11.16, 22.58], [5.31, 12.93, 22.65], [1.75, 13.28, 23.35], [1.72, 3.61, 23.25], [6.74, 13.5, 23.56], [3.87, 13.44, 23.55], [0.32, 7.7, 23.69], [3.19, 8.06, 23.43], [5.28, 3.29, 23.65], [5.29, 7.91, 23.9], [1.77, 8.48, 24.39], [1.61, 10.22, 24.67], [1.64, 3.13, 24.93], [5.54, 9.41, 25.16], [4.92, 6.67, 25.38], [1.74, 13.21, 25.38], [0.21, 2.11, 25.27], [3.1, 2.2, 25.37], [5.22, 2.39, 25.38], [3.34, 0.21, 25.97], [7.02, 0.14, 25.92], [1.75, 11.42, 26.18], [6.56, 11.86, 26.0], [3.88, 10.91, 26.85], [5.12, 0.7, 26.39], [2.14, 7.78, 25.92], [1.59, 4.63, 25.8], [5.59, 10.49, 26.52], [5.25, 4.16, 26.16], [5.24, 5.76, 26.85], [1.81, 6.21, 26.94], [6.99, 6.2, 27.22], [3.43, 5.58, 27.76], [6.51, 9.66, 27.86], [3.52, 5.78, 49.03], [3.65, 9.4, 48.84], [1.75, 9.29, 48.14], [5.4, 9.26, 47.88], [2.21, 7.66, 47.2], [1.85, 10.86, 46.93], [0.06, 9.16, 46.41], [4.11, 9.39, 46.04], [3.58, 7.49, 45.43], [3.48, 11.04, 45.1], [1.9, 8.18, 44.56], [5.17, 7.67, 44.07], [3.39, 5.97, 43.79], [3.69, 9.92, 43.27], [1.68, 9.32, 42.77], [5.38, 9.2, 42.42], [2.46, 7.69, 41.9], [1.91, 10.82, 41.35], [0.14, 9.09, 41.19], [4.27, 9.41, 40.62], [3.59, 7.47, 40.09], [3.45, 11.03, 39.74], [1.91, 8.22, 39.23], [5.15, 7.67, 38.66], [3.38, 5.95, 38.49], [3.69, 9.92, 37.93], [1.68, 9.32, 37.44], [5.38, 9.2, 37.08], [2.46, 7.69, 36.56], [1.91, 10.82, 36.01], [0.14, 9.09, 35.85], [4.27, 9.41, 35.28], [3.59, 7.47, 34.75], [3.46, 11.03, 34.4], [1.92, 8.21, 33.9], [5.16, 7.68, 33.33], [3.39, 5.95, 33.14], [3.69, 9.92, 32.55], [1.66, 9.36, 32.08], [5.37, 9.24, 31.71], [2.43, 7.72, 31.22], [1.83, 10.87, 30.7], [0.13, 9.12, 30.4], [4.13, 9.51, 29.76], [3.52, 7.51, 29.39], [3.43, 11.29, 29.1], [1.79, 7.81, 28.46], [5.09, 7.43, 28.09], [3.52, 12.67, 49.03], [3.65, 2.51, 48.84], [1.75, 2.4, 48.14], [5.4, 2.37, 47.88], [2.21, 0.77, 47.2], [1.85, 3.97, 46.93], [0.06, 2.26, 46.41], [4.11, 2.5, 46.04], [3.58, 0.6, 45.43], [3.48, 4.15, 45.1], [1.9, 1.29, 44.56], [5.17, 0.78, 44.07], [3.39, 12.86, 43.79], [3.69, 3.03, 43.27], [1.68, 2.43, 42.77], [5.38, 2.31, 42.42], [2.46, 0.8, 41.9], [1.91, 3.92, 41.35], [0.14, 2.2, 41.19], [4.27, 2.52, 40.62], [3.59, 0.58, 40.09], [3.45, 4.14, 39.74], [1.91, 1.32, 39.23], [5.15, 0.78, 38.66], [3.38, 12.85, 38.49], [3.69, 3.03, 37.93], [1.68, 2.43, 37.44], [5.38, 2.31, 37.08], [2.46, 0.8, 36.56], [1.91, 3.92, 36.01], [0.14, 2.2, 35.85], [4.27, 2.52, 35.28], [3.59, 0.58, 34.75], [3.46, 4.14, 34.4], [1.92, 1.32, 33.9], [5.16, 0.78, 33.33], [3.35, 12.88, 33.21], [3.73, 2.99, 32.53], [1.68, 2.43, 32.14], [5.41, 2.2, 31.68], [2.41, 0.87, 31.11], [1.97, 3.98, 30.8], [0.24, 2.17, 30.5], [4.48, 2.29, 29.54], [5.19, 0.42, 28.66], [3.54, 4.03, 29.22], [3.17, -0.0, 28.19], [7.08, 0.8, 27.95], [7.07, 2.34, 49.03], [0.1, 5.96, 48.84], [5.29, 5.84, 48.14], [1.85, 5.82, 47.88], [5.75, 4.22, 47.2], [5.39, 7.42, 46.93], [3.6, 5.71, 46.41], [0.56, 5.95, 46.04], [0.03, 4.05, 45.43], [7.03, 7.6, 45.1], [5.44, 4.73, 44.56], [1.63, 4.23, 44.07], [6.94, 2.52, 43.79], [0.15, 6.47, 43.27], [5.23, 5.88, 42.77], [1.84, 5.75, 42.42], [6.0, 4.25, 41.9], [5.46, 7.37, 41.35], [3.69, 5.65, 41.19], [0.72, 5.96, 40.62], [0.05, 4.02, 40.09], [7.0, 7.58, 39.74], [5.46, 4.77, 39.23], [1.61, 4.23, 38.66], [6.92, 2.51, 38.49], [0.15, 6.47, 37.93], [5.23, 5.88, 37.44], [1.84, 5.75, 37.08], [6.0, 4.25, 36.56], [5.46, 7.37, 36.01], [3.69, 5.65, 35.85], [0.72, 5.96, 35.28], [0.05, 4.02, 34.75], [7.0, 7.58, 34.4], [5.46, 4.77, 33.9], [1.62, 4.23, 33.36], [6.9, 2.51, 33.14], [0.13, 6.44, 32.58], [5.24, 5.87, 32.09], [1.84, 5.79, 31.78], [5.94, 4.18, 31.2], [5.42, 7.44, 30.71], [3.69, 5.67, 30.49], [0.65, 5.91, 29.93], [0.13, 3.98, 29.5], [6.93, 7.6, 29.05], [5.53, 4.56, 28.61], [1.82, 3.07, 28.46], [7.07, 9.23, 49.03], [0.1, 12.85, 48.84], [5.29, 12.74, 48.14], [1.85, 12.71, 47.88], [5.75, 11.11, 47.2], [5.39, 0.53, 46.93], [3.6, 12.6, 46.41], [0.56, 12.84, 46.04], [0.03, 10.94, 45.43], [7.03, 0.7, 45.1], [5.44, 11.62, 44.56], [1.63, 11.12, 44.07], [6.94, 9.41, 43.79], [0.15, 13.36, 43.27], [5.23, 12.77, 42.77], [1.84, 12.64, 42.42], [6.0, 11.14, 41.9], [5.46, 0.48, 41.35], [3.69, 12.54, 41.19], [0.72, 12.85, 40.62], [0.05, 10.91, 40.09], [7.0, 0.69, 39.74], [5.46, 11.66, 39.23], [1.61, 11.12, 38.66], [6.92, 9.4, 38.49], [0.15, 13.36, 37.93], [5.23, 12.77, 37.44], [1.84, 12.64, 37.08], [6.0, 11.14, 36.56], [5.46, 0.48, 36.01], [3.69, 12.54, 35.85], [0.72, 12.85, 35.28], [0.05, 10.91, 34.75], [7.0, 0.69, 34.4], [5.46, 11.66, 33.9], [1.62, 11.11, 33.34], [6.91, 9.39, 33.11], [0.17, 13.36, 32.63], [5.2, 12.76, 32.11], [1.86, 12.69, 31.75], [6.05, 11.15, 31.22], [5.51, 0.41, 30.71], [3.72, 12.41, 30.7], [0.85, 12.98, 29.91], [0.08, 11.09, 29.43], [1.6, 0.95, 29.14], [5.45, 12.09, 28.62], [1.65, 11.17, 28.07]], "largest_force_eV_per_A": 0.057}, "notes_on_the_results": {"warnings": ["Zn₃Mo₂O₉'s bare levels, and so the dipole, are those of its partly filled plane, and may be far from a real surface's. So may the line-up, where the crystals hardly bond.", "HfZrO₄'s bare levels, and so the dipole, are those of its partly filled plane, and may be far from a real surface's. So may the line-up, where the crystals hardly bond.", "The joined cell has rearranged, moving an atom of O in Zn₃Mo₂O₉ by 1.2 Å and an atom of O in HfZrO₄ by 1.9 Å, and another search could end elsewhere.", "Alone, the slab of HfZrO₄ has rearranged, moving an atom of O by 1.6 Å. Its bare levels are that slab's, and the work is measured against it."]}, "run_times": ["structure search with the learned potential PET-MAD and D3 (332 atoms): 1,617 s on 16 vCPUs (AMD EPYC).", "r²SCAN+rVV10 potentials and edges of a bulk crystal in our DFT code, 2 runs (12 to 28 atoms): 9 s each on 16 vCPUs (AMD EPYC).", "HSE06 band edges of a bulk crystal in our DFT code (28 atoms): 12 s on 60 vCPUs (AMD EPYC).", "HSE06 band edges of a bulk crystal in our DFT code (12 atoms): 15 s on 16 vCPUs (Intel Xeon).", "r²SCAN+rVV10 relaxation of a slab in our DFT code, 5 runs (140 to 332 atoms): 94 to 961 s each on 16 vCPUs (AMD EPYC, Intel Xeon).", "r²SCAN+rVV10 single point of a slab in our DFT code, 2 runs (332 atoms): 400 to 430 s each on 60 vCPUs (AMD EPYC, Intel Xeon).", "r²SCAN+rVV10 single point of a slab in our DFT code, 3 runs (140 to 192 atoms): 221 to 270 s each on 16 vCPUs (AMD EPYC, Intel Xeon)."]}